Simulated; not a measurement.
{"subject": "Diffusion of the Si interstitial along the coincidence interface of C54 TiSi2(001) with Ru(0001)", "series": ["Interstitials diffusing along the coincidence interface of C54 TiSi2(001) with Ru(0001), in which the moving element changes", "Diffusion of the Si interstitial along interfaces of TiSi2 (C54), in which the liner or cap changes"], "method": "Plane-wave PAW r²SCAN, at a cutoff of 450 eV, with no spin–orbit coupling, zero-point energy, tunnelling or entropy. The periodic cell has 132 sites and one defect, 9.5 Å from its images. Its size is fixed, as are the atoms at its second interface, 14.9 Å away through the TiSi2 and 8.3 Å on the other side. The perfect crystal's cell has 96 sites, and meshes that are about as dense. A learned potential proposed the defect's forms and the hops between them, some of several atoms at once, from 4.5 Å into the TiSi2, where heights are negative, to 1.0 Å beyond the interface. An optimiser of ours then relaxed on r²SCAN's forces the forms that might be lowest, and the forms and saddles of the lowest routes, aiming at 0.03 eV/Å, on 6 k-points and with a Gaussian smearing of 0.25 eV. Those runs had no spin. Hops in which atoms pass from site to site in a ring round the cell, or that take an antisite about half its width from the rest of the defect, were left out. Each relaxed hop was traced from end to end, in steps that move no atom by more than about 1 Å, so a short one may have no points but its ends and its top. No frequencies were calculated. Each energy is a single point on 31 k-points, with a search for lower electronic states, extrapolated from a smearing of 0.15 eV. There the program solves a few k-points and interpolates to the rest, and the search's trials take a coarser mesh. The other methods are such single points on r²SCAN's deciding structures, on 31 k-points, scaled to their own volume of TiSi2: PBEsol (360 eV, lengths × 0.996) and RPBE (360 eV, lengths × 1.0114). Lengths, charges and moments are r²SCAN's. A route is a chain of hops that carries the defect on without end, at least partly along the named direction, and its migration barrier is its highest point over that defect's lowest form. Forms with Si on the other element's site, beside an extra atom of that, were sought too, and a barrier counts from one if it's lowest. Hops to them weren't sought systematically, though any that turned up count, and that atom wasn't followed away. The clean interface has the crystal's composition, and a strongly bound defect may mean that a real one doesn't. Each migration barrier counts from the lowest state in its own cell, so where the interface binds the mover it can have a higher one than the crystal and still carry more.", "known_errors": "In random cases without a gap, a second search, twice as hard and on another potential, changed the easiest direction's value by 0.03 eV on average (2% of the mean value), and by over 0.1 eV in 4 of 32, and the other direction's by 0.02 eV on average (1% of the mean value), and by over 0.1 eV in 3 of 32. In tests, mostly of metals' grain boundaries, a new search in a cell of about twice the area changed the easiest direction's value by 0.15 eV on average (8% of the mean value), and by over 0.1 eV in 7 of 12, and the other direction's by 0.13 eV on average (6% of the mean value), and by over 0.1 eV in 3 of 11. One ordered boundary or interface at 0 K isn't a real one, which is more disordered and has many routes.", "lab_check": "This sort missed its lab check, of activation energies along wires' interfaces. Differences between liners or caps were off by 0.39 eV, or 128% of their measured size. Real liners and caps are often amorphous, and ours are crystals.", "clean_interface": {"method": "r²SCAN", "surface_cells_of_wire_and_partner": [1, 3], "angle_between_their_shortest_lattice_vectors_deg": 29.9, "wire_strain_percent": 0, "partner_principal_strains_percent": [2.0, 1.4], "wire_thickness_A": 14.9, "partner_thickness_A": 8.4, "wire_atoms_in_a_full_layer": 12, "wire_atoms_added_at_the_interface": 0, "wires_outer_layers": [{"atoms": 12, "spacing_from_the_partners_first_layer_A": 1.99}], "pairs_across_the_interface": {"Si-Ru": {"shortest_A": 2.45, "within_3.08_A": {"pairs_per_nm2": 30.5, "mean_A": 2.51}}, "Ti-Ru": {"shortest_A": 2.61, "within_3.67_A": {"pairs_per_nm2": 15.3, "mean_A": 2.63}}}, "work_of_separation_J_m2": 4.92, "work_of_parting_one_layer_within_the_wire_J_m2": 3.43, "found_by": "learned potentials' searches over translations and the number of the wire's formula units, with the lowest forms relaxed in r²SCAN. The orientation and termination were chosen, and the interface was kept sharp."}, "in_the_perfect_crystal": [{"defect": "the Si interstitial", "searched": {"PET-MAD": {"starts": 142, "forms": 4, "paths": 186}, "r²SCAN": {"forms": 3, "paths": 1, "further_tops_looked_at": 4}}, "forms": [{"form": "A", "atoms_between_sites": ["Si", "Si"], "Si_atom_farthest_off_a_site": {"neighbours_A": {"Si": [2.24, 2.25, 2.26, 2.4], "Ti": [2.47, 2.6, 2.63, 2.73]}, "next_atom_beyond_those_A": 3.02, "Voronoi_volume_A3": 12.3, "from_the_nearest_Si_site_A": 1.22, "Bader_charge_e": -0.82}, "host_atoms_well_off_their_sites": 2, "over_the_lowest_form_eV": {"r²SCAN": 0.0}}, {"form": "B", "atoms_between_sites": ["Si", "Si", "Si"], "Si_atom_farthest_off_a_site": {"neighbours_A": {"Si": [2.25, 2.25, 2.27, 2.28], "Ti": [2.56, 2.56, 2.75, 2.77, 2.78]}, "next_atom_beyond_those_A": 3.68, "Voronoi_volume_A3": 12.1, "from_the_nearest_Si_site_A": 1.55, "Bader_charge_e": -0.79}, "host_atoms_well_off_their_sites": 3, "over_the_lowest_form_eV": {"r²SCAN": 0.06}}, {"form": "C", "atoms_between_sites": ["Si"], "Si_atom_farthest_off_a_site": {"neighbours_A": {"Si": [2.19, 2.19, 2.25, 2.25], "Ti": [2.56, 2.58, 2.64, 2.64]}, "next_atom_beyond_those_A": 3.06, "Voronoi_volume_A3": 11.4, "from_the_nearest_Si_site_A": 1.69}, "host_atoms_well_off_their_sites": 1, "over_the_lowest_form_eV": {"r²SCAN": 0.15}}], "main_hops": [{"hop": 1, "between_forms": ["A", "A"], "atoms_that_move_A": [["Si", 1.11], ["Si", 1.11]], "Si_at_the_top": {"neighbours_A": {"Si": [2.24, 2.28, 2.35, 2.59], "Ti": [2.45, 2.55, 2.62, 2.69]}, "next_atom_beyond_those_A": 3.06, "Voronoi_volume_A3": 12.8, "Bader_charge_e": -0.73}, "top_over_its_two_ends_eV": {"r²SCAN": [0.06, 0.06]}, "top_over_the_lowest_form_eV": {"r²SCAN": 0.06}}], "lowest_route_in_any_direction": {"hops_in_a_repeat": 2, "repeat_A": 4.78, "highest_hop": 1, "migration_barrier_eV": {"r²SCAN": 0.06, "PBEsol": 0.1, "RPBE": 0.08}}}], "at_the_interface": [{"defect": "the Si interstitial", "searched": {"PET-MAD": {"starts": 227, "forms": 12, "paths": 147}, "r²SCAN": {"forms": 4, "paths": 2, "further_tops_looked_at": 3}}, "forms": [{"form": "A", "atoms_between_sites": ["Si", "Si"], "Si_atom_farthest_off_a_site": {"height_A": -3.86, "neighbours_A": {"Si": [2.24, 2.25, 2.27, 2.36], "Ti": [2.49, 2.61, 2.62, 2.67]}, "next_atom_beyond_those_A": 2.97, "Voronoi_volume_A3": 12.1, "from_the_nearest_Si_site_A": 1.31, "Bader_charge_e": -0.91}, "host_atoms_well_off_their_sites": 2, "over_the_lowest_form_eV": {"r²SCAN": 0.0}}, {"form": "B", "atoms_between_sites": ["Si", "Si"], "Si_atom_farthest_off_a_site": {"height_A": -3.85, "neighbours_A": {"Si": [2.25, 2.26, 2.28, 2.35], "Ti": [2.5, 2.6, 2.62, 2.68]}, "next_atom_beyond_those_A": 2.97, "Voronoi_volume_A3": 12.2, "from_the_nearest_Si_site_A": 1.3, "Bader_charge_e": -0.86}, "host_atoms_well_off_their_sites": 2, "over_the_lowest_form_eV": {"r²SCAN": 0.07}}, {"form": "C", "atoms_between_sites": ["Si"], "Si_atom_farthest_off_a_site": {"height_A": -1.93, "neighbours_A": {"Si": [2.24, 2.24, 2.24, 2.31], "Ti": [2.51, 2.59, 2.68, 2.68], "Ru": [2.78]}, "next_atom_beyond_those_A": 3.58, "Voronoi_volume_A3": 11.7, "from_the_nearest_Si_site_A": 1.68}, "host_atoms_well_off_their_sites": 1, "over_the_lowest_form_eV": {"r²SCAN": 0.09}}, {"form": "D", "atoms_between_sites": ["Si", "Si"], "Si_atom_farthest_off_a_site": {"height_A": -4.2, "neighbours_A": {"Si": [2.21, 2.22, 2.25, 2.26], "Ti": [2.59, 2.61, 2.62, 2.64]}, "next_atom_beyond_those_A": 3.25, "Voronoi_volume_A3": 11.8, "from_the_nearest_Si_site_A": 1.62}, "host_atoms_well_off_their_sites": 1, "over_the_lowest_form_eV": {"r²SCAN": 0.56}}], "main_hops": [{"hop": 1, "between_forms": ["A", "A"], "atoms_that_move_A": [["Si", 1.76], ["Si", 1.74], ["Si", 1.3], ["Si", 1.17]], "Si_at_the_top": {"height_A": -2.53, "neighbours_A": {"Si": [2.23, 2.27, 2.28, 2.41], "Ti": [2.52, 2.55, 2.6, 2.78, 2.83]}, "next_atom_beyond_those_A": 3.5, "Voronoi_volume_A3": 12.2}, "top_over_its_two_ends_eV": {"r²SCAN": [0.12, 0.12]}, "top_over_the_lowest_form_eV": {"r²SCAN": 0.12}}], "lowest_route_along_[110]": {"hops_in_a_repeat": 1, "repeat_A": {"[110]": 2.4, "the normal to [110]": 4.13}, "highest_hop": 1, "migration_barrier_eV": {"r²SCAN": 0.12, "PBEsol": 0.13, "RPBE": 0.12}}, "lowest_route_along_the_normal_to_[110]": {"hops_in_a_repeat": 1, "repeat_A": {"[110]": 2.4, "the normal to [110]": 4.13}, "highest_hop": 1, "migration_barrier_eV": {"r²SCAN": 0.12, "PBEsol": 0.13, "RPBE": 0.12}}}], "result": {"in the perfect crystal": {"migration_barrier_eV": {"r²SCAN": 0.06, "PBEsol": 0.1, "RPBE": 0.08}}, "along [110]": {"migration_barrier_eV": {"r²SCAN": 0.12, "PBEsol": 0.13, "RPBE": 0.12}}, "along the normal to [110]": {"migration_barrier_eV": {"r²SCAN": 0.12, "PBEsol": 0.13, "RPBE": 0.12}}, "segregation_energy_eV_negative_if_bound": {"r²SCAN": -0.37, "PBEsol": -0.36, "RPBE": -0.37}, "easiest_top_over_the_lowest_state_in_the_perfect_crystal_eV": {"r²SCAN": -0.25, "PBEsol": -0.23, "RPBE": -0.25}, "easiest_direction_less_the_perfect_crystal_eV": {"r²SCAN": 0.05, "PBEsol": 0.03, "RPBE": 0.03}, "agreement": "In r²SCAN, PBEsol and RPBE the difference is within 0.05 eV of zero.", "with_the_segregation_energy_counted": {"about": "That difference plus the segregation energy is the change in the activation energy of the flux that this defect carries, while it's dilute and in equilibrium with the perfect crystal. A strongly bound one soon fills its sites, and then gains less. Another defect may carry more.", "easiest_direction_less_the_perfect_crystal_eV": {"r²SCAN": -0.32, "PBEsol": -0.33, "RPBE": -0.33}, "agreement": "The methods agree on the sign. In r²SCAN, PBEsol and RPBE that flux has a lower activation energy along the interface. They span 0.01 eV, or 3% of the largest."}, "log10_rates": {"about": "The common logarithm of (kT/h) exp(−E/kT), per second, with that migration barrier as E. The prefactor is assumed, and entropies and correlation are left out, so it may be off by a few powers of ten. It's for a defect that is already there.", "at_100_C": {"easiest direction": {"r²SCAN": 11.3, "PBEsol": 11.1, "RPBE": 11.3, "spread": 0.2}, "perfect crystal": {"r²SCAN": 12.1, "PBEsol": 11.5, "RPBE": 11.8, "spread": 0.6}}, "at_400_C": {"easiest direction": {"r²SCAN": 12.2, "PBEsol": 12.2, "RPBE": 12.2, "spread": 0.0}, "perfect crystal": {"r²SCAN": 12.7, "PBEsol": 12.4, "RPBE": 12.5, "spread": 0.3}}}}, "structures": {"of": "the Si interstitial, at the interface, relaxed in r²SCAN", "cell_A": [[9.5153, 0.0, 0.0], [4.7153, 8.2648, 0.0], [-1.969, -2.0813, 23.2306]], "interface_at_z_A": 11.62, "symbols": "Ti Ti Ru Ru Ru Ru Ru Ru Ti Ti Ru Ru Ru Ru Ru Ru Si Si Si Si Si Si Si Si Ti Ti Ti Ti Ti Ti Ti Ti Ti Ti Ti Ti Ru Ru Ru Ru Ru Ru Ru Ru Ru Ru Ru Ru Ru Ru Ru Ru Ru Ru Ti Ti Ti Ti Ti Ti Ti Ti Ti Ti Ti Ti Ru Ru Ru Ru Ru Ru Ru Ru Ru Ru Ru Ru Ru Ru Ru Ru Ru Ru Si Si Si Si Si Si Si Si Si Si Si Si Si Si Si Si Si Si Si Si Si Si Si Si Si Si Si Si Si Si Si Si Si Si Si Si Si Si Si Si Si Si Si Si Si Si Si Si Si", "lowest_form_A": [[4.13, 1.4, 21.06], [1.77, -2.74, 21.06], [0.09, -2.74, 18.99], [4.83, 0.02, 18.95], [4.85, -2.74, 18.99], [2.44, -1.38, 18.91], [2.47, -4.11, 18.95], [7.2, -1.38, 18.91], [11.24, 5.53, 21.06], [8.88, 1.4, 21.06], [7.21, 1.39, 18.99], [11.94, 4.15, 18.95], [11.97, 1.39, 18.99], [9.56, 2.75, 18.91], [9.59, 0.02, 18.95], [14.32, 2.75, 18.91], [4.1, -1.3, 20.88], [6.51, -0.01, 20.89], [-0.66, -1.3, 20.88], [1.76, -0.01, 20.89], [11.22, 2.83, 20.88], [13.63, 4.13, 20.89], [6.46, 2.83, 20.88], [8.87, 4.13, 20.89], [3.0, -0.59, 23.09], [0.64, -4.72, 23.09], [7.36, 1.48, 2.02], [5.0, -2.65, 2.02], [6.18, -0.59, 4.14], [1.42, -0.57, 4.12], [8.58, -0.61, 6.29], [3.82, -0.57, 6.27], [4.97, 1.4, 8.46], [2.67, -2.63, 8.45], [0.15, -2.67, 10.41], [4.91, -2.64, 10.5], [-0.7, -1.39, 12.62], [3.99, 1.35, 12.7], [4.05, -1.38, 12.63], [1.67, 0.03, 12.59], [1.63, -2.73, 12.66], [6.43, 0.03, 12.58], [0.07, -2.74, 14.75], [4.84, 0.0, 14.77], [4.84, -2.75, 14.74], [2.45, -1.37, 14.76], [2.47, -4.11, 14.76], [7.21, -1.36, 14.75], [-0.72, -1.37, 16.82], [4.02, 1.38, 16.84], [4.04, -1.37, 16.82], [1.66, 0.01, 16.82], [1.66, -2.75, 16.84], [6.42, 0.01, 16.82], [10.11, 3.54, 23.09], [7.76, -0.59, 23.09], [14.48, 5.61, 2.01], [12.12, 1.48, 2.02], [13.3, 3.52, 4.11], [8.54, 3.55, 4.13], [15.68, 3.56, 6.32], [10.88, 3.53, 6.27], [12.03, 5.66, 8.44], [9.81, 1.55, 8.45], [7.24, 1.55, 10.48], [12.0, 1.47, 10.48], [6.42, 2.76, 12.63], [11.13, 5.51, 12.66], [11.18, 2.76, 12.62], [8.81, 4.15, 12.62], [8.75, 1.4, 12.67], [13.53, 4.18, 12.6], [7.18, 1.38, 14.74], [11.94, 4.15, 14.76], [11.94, 1.39, 14.75], [9.57, 2.76, 14.76], [9.58, 0.01, 14.76], [14.32, 2.76, 14.76], [6.4, 2.76, 16.82], [11.14, 5.52, 16.84], [11.16, 2.76, 16.82], [8.78, 4.14, 16.82], [8.78, 1.38, 16.84], [13.54, 4.14, 16.82], [5.33, -1.97, 23.13], [5.42, 0.78, 23.12], [0.57, -1.97, 23.13], [3.07, -3.34, 23.12], [7.4, -1.25, 2.01], [2.6, -4.04, 2.01], [2.66, -1.25, 2.01], [4.94, 0.09, 2.01], [6.14, 2.15, 4.16], [1.45, -3.36, 4.14], [3.77, -1.98, 4.14], [3.83, 0.82, 4.14], [6.22, 0.82, 6.28], [1.6, -1.96, 6.16], [3.88, -3.32, 6.27], [6.09, -1.96, 6.28], [7.31, 0.06, 8.42], [0.31, -0.88, 8.63], [2.61, 0.08, 8.38], [5.03, -1.23, 8.43], [7.31, -1.33, 10.69], [2.57, -3.92, 10.79], [2.53, -1.33, 10.7], [4.87, 0.08, 10.7], [12.45, 2.15, 23.13], [12.54, 4.92, 23.12], [7.69, 2.16, 23.13], [10.18, 0.78, 23.12], [14.54, 2.88, 2.01], [9.71, 0.09, 1.99], [9.77, 2.88, 2.01], [12.06, 4.22, 2.0], [13.28, 6.32, 4.11], [8.58, 0.77, 4.12], [10.89, 2.15, 4.13], [10.92, 4.94, 4.13], [12.97, 4.96, 6.06], [8.57, 2.07, 6.19], [11.01, 0.84, 6.26], [13.29, 2.17, 6.3], [14.4, 5.32, 7.76], [7.69, 2.8, 8.25], [9.74, 4.22, 8.43], [12.18, 2.93, 8.42], [14.29, 2.66, 10.86], [9.59, 0.16, 10.77], [9.68, 2.82, 10.7], [12.01, 4.26, 10.67], [5.75, 3.64, 9.01]], "top_of_the_easiest_route_A": [[4.13, 1.4, 21.06], [1.77, -2.74, 21.06], [0.09, -2.74, 18.99], [4.83, 0.02, 18.95], [4.85, -2.74, 18.99], [2.44, -1.38, 18.91], [2.47, -4.11, 18.95], [7.2, -1.38, 18.91], [11.24, 5.53, 21.06], [8.88, 1.4, 21.06], [7.21, 1.39, 18.99], [11.94, 4.15, 18.95], [11.97, 1.39, 18.99], [9.56, 2.75, 18.91], [9.59, 0.02, 18.95], [14.32, 2.75, 18.91], [4.1, -1.3, 20.88], [6.51, -0.01, 20.89], [-0.66, -1.3, 20.88], [1.76, -0.01, 20.89], [11.22, 2.83, 20.88], [13.63, 4.13, 20.89], [6.46, 2.83, 20.88], [8.87, 4.13, 20.89], [3.0, -0.58, 23.09], [0.64, -4.71, 23.09], [7.34, 1.5, 2.01], [4.98, -2.64, 2.02], [6.16, -0.58, 4.13], [1.41, -0.57, 4.14], [8.53, -0.55, 6.28], [3.77, -0.57, 6.27], [4.92, 1.42, 8.46], [2.61, -2.58, 8.46], [0.18, -2.72, 10.46], [4.94, -2.66, 10.48], [-0.68, -1.39, 12.61], [4.01, 1.34, 12.7], [4.07, -1.39, 12.63], [1.68, 0.02, 12.59], [1.64, -2.73, 12.68], [6.44, 0.02, 12.59], [0.07, -2.75, 14.75], [4.84, -0.01, 14.77], [4.85, -2.75, 14.75], [2.46, -1.37, 14.76], [2.48, -4.12, 14.76], [7.22, -1.38, 14.75], [-0.71, -1.37, 16.82], [4.02, 1.38, 16.84], [4.05, -1.38, 16.82], [1.66, 0.0, 16.82], [1.66, -2.75, 16.84], [6.43, 0.0, 16.82], [10.11, 3.55, 23.09], [7.75, -0.58, 23.09], [14.46, 5.63, 2.02], [12.11, 1.5, 2.02], [13.27, 3.55, 4.12], [8.52, 3.58, 4.11], [15.66, 3.56, 6.31], [10.91, 3.57, 6.27], [12.0, 5.58, 8.44], [9.79, 1.46, 8.44], [7.28, 1.51, 10.45], [12.02, 1.47, 10.48], [6.43, 2.73, 12.64], [11.13, 5.5, 12.68], [11.18, 2.74, 12.61], [8.85, 4.13, 12.65], [8.77, 1.38, 12.65], [13.54, 4.16, 12.58], [7.2, 1.38, 14.74], [11.95, 4.14, 14.76], [11.95, 1.38, 14.74], [9.58, 2.74, 14.77], [9.59, 0.01, 14.75], [14.33, 2.76, 14.76], [6.4, 2.76, 16.82], [11.14, 5.51, 16.84], [11.16, 2.76, 16.82], [8.78, 4.14, 16.82], [8.78, 1.38, 16.84], [13.54, 4.14, 16.82], [5.33, -1.96, 23.12], [5.42, 0.8, 23.12], [0.57, -1.97, 23.13], [3.06, -3.34, 23.12], [7.39, -1.23, 2.0], [2.56, -4.03, 2.0], [2.65, -1.24, 2.02], [4.93, 0.1, 2.01], [6.13, 2.19, 4.15], [1.44, -3.31, 4.16], [3.75, -1.97, 4.14], [3.82, 0.83, 4.14], [6.06, 0.79, 6.21], [1.37, -1.95, 6.27], [3.81, -3.33, 6.3], [6.06, -1.99, 6.26], [7.28, -0.22, 8.58], [0.3, -1.12, 8.46], [2.56, 0.06, 8.41], [4.98, -1.25, 8.4], [7.32, -1.39, 10.74], [2.67, -3.87, 10.86], [2.56, -1.32, 10.7], [4.89, 0.07, 10.7], [12.44, 2.17, 23.13], [12.54, 4.93, 23.12], [7.69, 2.17, 23.13], [10.18, 0.8, 23.12], [14.52, 2.89, 2.01], [9.7, 0.1, 2.0], [9.76, 2.9, 2.01], [12.05, 4.24, 2.0], [13.25, 6.36, 4.1], [8.54, 0.79, 4.1], [10.88, 2.17, 4.13], [10.92, 4.96, 4.13], [13.1, 5.04, 6.1], [8.8, 2.14, 6.08], [11.02, 0.84, 6.27], [13.25, 2.19, 6.29], [14.25, 4.71, 8.05], [7.43, 1.95, 7.86], [9.64, 4.17, 8.41], [12.13, 2.92, 8.43], [14.34, 2.65, 10.82], [9.63, 0.09, 10.7], [9.67, 2.78, 10.67], [11.99, 4.22, 10.68], [6.28, 3.49, 9.09]]}, "run_times": ["search for forms and paths on the learned potential PET-MAD (133 atoms): 1,235 s on 16 vCPUs (Intel Xeon).", "r²SCAN relaxations of forms, paths and saddles in the DFT code, 11 runs (97 to 133 atoms): 225 to 4,293 s each on 8 vCPUs (AMD EPYC, Intel Xeon).", "search for forms and paths on the learned potential PET-MAD, 6 runs (97 to 133 atoms): 3 to 1,745 s each on 8 vCPUs (AMD EPYC).", "r²SCAN single point, with a search for lower electronic states, in the DFT code, 5 runs (133 atoms): 39 to 44 s each on one H100.", "PBEsol stresses of the perfect crystal, for its lattice, in the DFT code (6 atoms): 76 s on 16 vCPUs (AMD EPYC).", "PBEsol single point, with a search for lower electronic states, in the DFT code, 2 runs (133 atoms): 25 to 27 s each on one H100.", "RPBE stresses of the perfect crystal, for its lattice, in the DFT code (6 atoms): 59 s on 16 vCPUs (AMD EPYC).", "RPBE single point, with a search for lower electronic states, in the DFT code, 2 runs (133 atoms): 18 s each on one H100.", "r²SCAN single point, with a search for lower electronic states, in the DFT code (132 atoms): 91 s on one H200.", "PBEsol single point, with a search for lower electronic states, in the DFT code (132 atoms): 19 s on one H200.", "RPBE single point, with a search for lower electronic states, in the DFT code (132 atoms): 17 s on one H200.", "r²SCAN single point, with a search for lower electronic states, in the DFT code, 5 runs (96 to 97 atoms): 314 to 602 s each on 8 vCPUs (AMD EPYC).", "PBEsol single point, with a search for lower electronic states, in the DFT code, 3 runs (96 to 97 atoms): 206 to 454 s each on 8 vCPUs (AMD EPYC, Intel Xeon).", "RPBE single point, with a search for lower electronic states, in the DFT code, 3 runs (96 to 97 atoms): 138 to 187 s each on 8 vCPUs (AMD EPYC, Intel Xeon)."]}